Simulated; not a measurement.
{"formula": "La6CSe5", "space_group": "C2/m", "property": "plasma frequency and Fermi velocity", "method": {"name": "r²SCAN+rVV10", "program": "The DFT code and BoltzTraP2 26.3.1", "known_error": "In our tests on 28 metals, its plasma frequencies missed the measured ones by 13% in the median and were mostly too high, most of all in the magnets Fe and FeSn, at 1.7 and 2.6 times the measured."}, "notes": ["BoltzTraP2 interpolated the bands from 1550 irreducible k-points. The sums over the Fermi surface are at 300 K, without spin–orbit coupling. The plasma frequency is Drude's, unscreened. All electrons are taken to have one mean free path λ, which isn't calculated. Correlations that make electrons heavier are left out."], "values": {"plasma_frequency_eV": 3.57, "rms_fermi_velocity_1e5_m_per_s": 5.34, "resistivity_times_mean_free_path_1e-16_ohm_m2": 21.7, "lowest_plasma_frequency_eV": 3.45, "highest_plasma_frequency_eV": 3.68, "resistivity_times_mean_free_path_along_best_axis_1e-16_ohm_m2": 20.8, "resistivity_times_mean_free_path_along_worst_axis_1e-16_ohm_m2": 23.1}, "structure": {"cell": {"a": 7.361, "b": 12.724, "c": 7.343, "beta": 109.49}, "sites": [["La", "4i", 0.2259, 0, 0.7669], ["La", "8j", 0.2279, 0.1519, 0.2287], ["C", "2a", 0, 0, 0], ["Se", "2d", 0, 0.5, 0.5], ["Se", "4g", 0, 0.3343, 0], ["Se", "4h", 0, 0.1747, 0.5]], "relaxed_in": "r²SCAN+rVV10", "starting_structure": "a guess, made by putting other elements into another crystal's structure, and relaxing or resizing it with learned potentials"}, "ground_state": {"method": "r²SCAN+rVV10", "program": "dft", "energy_above_hull_meV_per_atom": 0, "magnetic_order": "none"}, "notes_on_the_results": {"notes": ["The plasma frequency is 3.68 eV along a, 3.57 along b and 3.45 normal to the ab plane, with a root mean square of 3.57. On their own k-mesh, these sums have 0.46 states per eV and atom at the Fermi level.", "The resistivity times λ is 20.8 × 10⁻¹⁶ Ω m² normal to the bc plane, 21.3 along b and 23.1 along c, with a harmonic mean of 21.7."]}, "run_times": {"this_property": ["r²SCAN+rVV10 single point with band energies, 7 runs (12 atoms, 135 k-points): from 19 s (bands at 88 k-points) to 89 s (bands at 1,550 k-points) on 16 vCPUs (AMD EPYC), summing to 4.6 min.", "BoltzTraP2, band interpolation and Boltzmann transport, 4 runs (12 atoms, 6 bands): from 3 s (88 irreducible k-points) to 10 s (1,550 irreducible k-points) on 4 vCPUs (AMD EPYC), summing to 23 s.", "Together these used 76 vCPU-minutes."]}}